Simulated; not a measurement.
{"material": "amorphous Si₇₄Y₁₈Al₈ oxynitride with 8% N", "family": "silicate, aluminate and oxynitride glasses", "design": {"Al": 8, "Mg": 0, "Sr": 0, "La": 0, "Y": 18, "Sc": 0, "Ta": 0, "Ti": 0, "nitrogen": 8}, "nominal_atomic_percent": {"Si": 26.45, "Y": 6.43, "Al": 2.86, "O": 59.12, "N": 5.14}, "method": "One small cell of this glass, which a learned potential quenched from the melt. r²SCAN in the DFT code relaxed the atoms without spin, in a cell whose volume the potential had set, and HSE06 was run on the result. A gap lies between a cell's highest filled and lowest empty levels at Γ, so tail and defect states count. The formation energy is from the elements' crystals and O₂ and N₂ molecules, with no correction. The quench is many orders of magnitude faster than any real melt's, and the glass has no hydrogen or pores, so a deposited film may be denser or lighter. This composition may crystallise, unmix or lose nitrogen when it is really melted.", "check_against_measurements": "None of these values has been checked against measurements.", "atoms_in_the_cell": {"Al": 2, "N": 4, "O": 48, "Si": 21, "Y": 6}, "shows_crystalline_order": false, "formation_energy_ev_per_atom": -2.93, "r2scan_gap_ev": 4.198, "hse06_gap_ev": 5.172, "relaxation": {"converged": true, "steps": 7, "energy_change_ev": -0.098, "largest_force_left_ev_per_angstrom": 0.051}, "structure_from_the_learned_potential": {"cubic_cell_side_angstrom": 10.457, "positions_angstrom": {"Al": [[3.866, 4.718, 9.994], [3.008, 4.26, 4.218]], "N": [[5.922, 1.371, 8.006], [3.375, 10.439, 1.588], [8.695, 4.935, 0.802], [7.977, 6.769, 4.914]], "O": [[2.316, 8.138, 3.041], [2.957, 5.209, 8.522], [9.691, 4.91, 6.122], [5.246, 8.808, 0.431], [1.493, 2.484, 6.227], [4.04, 3.777, 2.868], [4.748, 6.154, 10.406], [5.488, 7.127, 5.954], [6.22, 4.111, 1.616], [3.787, 3.432, 5.634], [9.93, 7.069, 0.089], [8.516, 7.245, 2.317], [5.7, 7.787, 8.51], [5.422, 1.152, 0.277], [0.826, 1.257, 8.682], [0.136, 6.619, 3.917], [7.142, 0.397, 5.412], [1.199, 0.016, 3.14], [1.603, 3.292, 3.669], [8.227, 2.405, 1.522], [6.244, 2.946, 4.052], [0.358, 2.319, 1.134], [2.59, 5.898, 4.354], [9.523, 8.919, 4.068], [7.222, 7.17, 0.063], [3.336, 7.615, 7.37], [9.309, 0.257, 2.157], [3.916, 10.235, 9.183], [1.843, 7.352, 9.564], [1.529, 5.872, 1.866], [9.16, 0.192, 7.346], [5.941, 8.346, 3.765], [8.849, 6.389, 7.712], [4.528, 3.252, 9.265], [1.05, 9.058, 0.946], [7.051, 3.154, 9.816], [6.95, 4.859, 6.57], [3.391, 1.295, 7.203], [0.256, 4.426, 8.669], [2.518, 3.72, 0.248], [9.127, 0.785, 10.037], [9.761, 0.869, 4.763], [10.43, 9.183, 9.021], [4.861, 9.595, 6.71], [8.502, 2.475, 6.161], [5.747, 5.601, 3.765], [3.469, 1.012, 4.58], [1.031, 6.483, 7.238]], "Si": [[9.431, 1.447, 1.037], [9.154, 7.355, 3.8], [2.985, 1.987, 5.756], [5.686, 7.432, 10.112], [0.576, 8.207, 10.132], [2.339, 6.662, 8.171], [5.775, 2.202, 9.48], [6.261, 6.967, 4.516], [4.473, 10.239, 0.297], [5.641, 4.095, 3.115], [8.505, 6.591, 0.823], [8.57, 0.86, 5.995], [4.608, 0.365, 7.819], [8.197, 5.786, 6.303], [10.023, 0.288, 8.748], [10.243, 5.527, 7.59], [1.666, 6.633, 3.264], [2.096, 9.467, 2.132], [4.878, 7.976, 7.153], [10.067, 10.305, 3.501], [7.571, 3.71, 0.811]], "Y": [[6.307, 2.916, 6.221], [5.37, 10.276, 4.337], [2.093, 2.888, 8.466], [0.455, 4.671, 0.519], [10.338, 3.119, 4.995], [2.508, 2.207, 1.982]]}}, "structure_relaxed_by_dft": {"cubic_cell_side_angstrom": 10.457, "positions_angstrom": {"Al": [[3.872, 4.725, 9.993], [3.021, 4.272, 4.204]], "N": [[5.944, 1.369, 8.024], [3.285, 10.447, 1.515], [8.689, 4.929, 0.789], [7.977, 6.752, 4.909]], "O": [[2.307, 8.15, 3.045], [2.975, 5.214, 8.518], [9.702, 4.888, 6.078], [5.193, 8.81, 0.449], [1.5, 2.441, 6.188], [4.049, 3.765, 2.861], [4.737, 6.165, 10.425], [5.492, 7.123, 5.971], [6.229, 4.138, 1.63], [3.789, 3.433, 5.614], [9.896, 7.055, 0.06], [8.542, 7.227, 2.316], [5.716, 7.794, 8.534], [5.376, 1.153, 0.287], [0.849, 1.257, 8.739], [0.142, 6.64, 3.947], [7.17, 0.364, 5.43], [1.173, 0.015, 3.125], [1.62, 3.301, 3.672], [8.198, 2.412, 1.557], [6.268, 2.962, 4.079], [0.325, 2.342, 1.18], [2.606, 5.913, 4.346], [9.493, 8.921, 4.067], [7.2, 7.188, 0.097], [3.347, 7.637, 7.406], [9.278, 0.262, 2.168], [3.918, 10.226, 9.153], [1.781, 7.318, 9.536], [1.494, 5.886, 1.876], [9.178, 0.232, 7.37], [5.963, 8.314, 3.75], [8.914, 6.397, 7.685], [4.54, 3.255, 9.271], [0.998, 9.007, 0.966], [7.053, 3.129, 9.837], [6.972, 4.894, 6.609], [3.427, 1.31, 7.172], [0.289, 4.421, 8.617], [2.508, 3.707, 0.225], [9.132, 0.818, 10.057], [9.754, 0.863, 4.772], [10.417, 9.201, 9.027], [4.888, 9.591, 6.708], [8.494, 2.479, 6.16], [5.722, 5.582, 3.81], [3.547, 1.005, 4.566], [1.083, 6.452, 7.159]], "Si": [[9.408, 1.462, 1.067], [9.159, 7.354, 3.799], [3.014, 1.978, 5.721], [5.668, 7.447, 10.138], [0.539, 8.191, 10.122], [2.341, 6.652, 8.156], [5.774, 2.19, 9.489], [6.256, 6.944, 4.529], [4.431, 10.239, 0.276], [5.64, 4.086, 3.126], [8.491, 6.586, 0.821], [8.571, 0.873, 6.022], [4.632, 0.372, 7.814], [8.228, 5.789, 6.302], [10.027, 0.308, 8.778], [10.289, 5.515, 7.53], [1.661, 6.647, 3.272], [2.054, 9.458, 2.12], [4.895, 7.978, 7.173], [10.047, 10.303, 3.505], [7.564, 3.712, 0.818]], "Y": [[6.302, 2.967, 6.243], [5.428, 10.233, 4.37], [2.101, 2.878, 8.446], [0.463, 4.714, 0.474], [10.344, 3.086, 4.955], [2.479, 2.217, 1.961]]}}, "run_times": ["a learned potential's quench at 7 K/ps in LAMMPS, 4 melts to a run, 4 runs (400 atoms): 3,983 to 4,786 s each on 4 vCPUs (AMD EPYC).", "a learned potential's quench of 6 small cells in LAMMPS (81 atoms): 250 s on 4 vCPUs (AMD EPYC).", "r²SCAN relaxation, 6 runs (79 to 81 atoms): 16 to 44 s each on 16 vCPUs (AMD EPYC, Intel Xeon).", "r²SCAN single point, 6 runs (79 to 81 atoms): 6 to 14 s each on 16 vCPUs (AMD EPYC, Intel Xeon).", "HSE06 single point, 6 runs (79 to 81 atoms): 11 to 24 s each on 16 vCPUs (AMD EPYC, Intel Xeon)."]}